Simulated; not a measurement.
{"series": "Adsorption of the hydrides of group 15 on Ge(100)-(2×1), with one H on each dimer atom", "what_changes": "the element", "about": "These values are gathered from the members' own records, and the series may have further members that aren't given here. A pair of members is compared in the methods that have both. The methods disagree on it if two put it in opposite orders, each by more than any stated margin, and it's otherwise too close to tell if one is within that margin. Signs are counted likewise. A percentage is null where the mean size is within the margin. Agreement between methods doesn't show that they're right.", "quantities": [{"quantity": "adsorption energy, in eV", "methods_and_checks": ["Plane-wave PAW DFT, with one adsorbate in a periodic slab's cell. A learned potential proposed the poses, r²SCAN+rVV10 relaxed the best, and the other functionals took its lowest structure, which they relaxed again on metals and left as it was elsewhere, so another form may be lower in them. Each value is for the lowest structure found in which the adsorbate stays whole, counted from the clean slab and the free adsorbate, and is negative for binding. A member that reacted in every start, or in effect in its lowest structure, is missing. Reactions weren't searched for and no barrier was calculated, so a member with no remark on a lower product may be only metastable too. Members can also differ in their cell, as each one's coverage shows, and unlike surfaces in their slab's thickness and in how fully they're ended."], "members": [{"member": "NH3", "note": "0.8 per nm²; no bond to the surface; its class is unchecked against measurements", "r²SCAN+rVV10": -0.27, "rev-vdW-DF2": -0.23, "RPBE-D3": -0.24, "HSE06-D3": -0.28, "ωB97M-V": -0.32}, {"member": "PH3", "note": "0.8 per nm²; no bond to the surface; its class is unchecked against measurements", "r²SCAN+rVV10": -0.23, "rev-vdW-DF2": -0.21, "RPBE-D3": -0.2, "HSE06-D3": -0.34, "ωB97M-V": -0.31}, {"member": "AsH3", "note": "0.8 per nm²; no bond to the surface; its class is unchecked against measurements", "r²SCAN+rVV10": -0.21, "rev-vdW-DF2": -0.19, "RPBE-D3": -0.22, "HSE06-D3": -0.33, "ωB97M-V": -0.27}], "agreement": {"margin": 0.05, "all methods": {"on_each_member's_sign": {"agree": 3, "disagree": 0}, "on_each_pair's_order": {"agree": 0, "disagree": 0, "too_close_to_tell": 3}}, "rev-vdW-DF2 against r²SCAN+rVV10": {"on_each_member's_sign": {"agree": 3, "disagree": 0}, "on_each_pair's_order": {"agree": 0, "disagree": 0, "too_close_to_tell": 3}, "mean_difference": 0.0267, "mean_absolute_difference_as_percent_of_the_mean_size": 11.3, "mean_absolute_difference_in_changes_between_members_as_percent_of_their_mean_size": null}, "RPBE-D3 against r²SCAN+rVV10": {"on_each_member's_sign": {"agree": 3, "disagree": 0}, "on_each_pair's_order": {"agree": 0, "disagree": 0, "too_close_to_tell": 3}, "mean_difference": 0.0167, "mean_absolute_difference_as_percent_of_the_mean_size": 9.9, "mean_absolute_difference_in_changes_between_members_as_percent_of_their_mean_size": null}, "HSE06-D3 against r²SCAN+rVV10": {"on_each_member's_sign": {"agree": 3, "disagree": 0}, "on_each_pair's_order": {"agree": 0, "disagree": 0, "too_close_to_tell": 3}, "mean_difference": -0.08, "mean_absolute_difference_as_percent_of_the_mean_size": 33.8, "mean_absolute_difference_in_changes_between_members_as_percent_of_their_mean_size": null}, "ωB97M-V against r²SCAN+rVV10": {"on_each_member's_sign": {"agree": 3, "disagree": 0}, "on_each_pair's_order": {"agree": 0, "disagree": 0, "too_close_to_tell": 3}, "mean_difference": -0.0633, "mean_absolute_difference_as_percent_of_the_mean_size": 26.8, "mean_absolute_difference_in_changes_between_members_as_percent_of_their_mean_size": null}}}]}